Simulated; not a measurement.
{"formula": "Co5PtS8", "space_group": "F-43m", "property": "magnetocrystalline anisotropy and orbital moments", "method": {"name": "r²SCAN with spin–orbit coupling, by second variation with a local stand-in for r²SCAN's exchange–correlation kernel in the spins' response", "program": "dft", "known_error": "We haven't tested its orbital moments against measurements."}, "notes": ["Orbital moments are means over a site's atoms, within atomic spheres, in second variation, and positive where parallel to the atom's spin.", "The finest k-mesh has 216 points, with 122 empty bands and a smearing of 0.1 eV.", "An element's sites are numbered as they come in the structure.", "The remaining notes are on the crystal's structure and ground state.", "Without a U, r²SCAN can turn an insulating sulfide or selenide with moments into a metal, as r²SCAN did GaV₄S₈ in our tests, though most such metals had no gap in HSE06 either.", "r²SCAN can give a metal moments that are too large, or that the real one lacks, and can choose the wrong order."], "values": {"anisotropy_constant_MJ_per_m3": null, "spin_magnetisation_T": 0.06, "orbital_moments_μB": {"spins along a": {"Co1": 0.082, "Co2": 0.008, "Pt": 0.049}}}, "structure": {"cell": {"a": 9.466}, "sites": [["Co", "4a", 0, 0, 0], ["Co", "16e", 0.625, 0.625, 0.625], ["Pt", "4c", 0.25, 0.25, 0.25], ["S", "16e", 0.3897, 0.3897, 0.3897], ["S", "16e", 0.8641, 0.8641, 0.8641]], "relaxed_in": "r²SCAN", "starting_structure": "a guess, made by putting other elements into another crystal's structure, and relaxing or resizing it with learned potentials"}, "ground_state": {"method": "r²SCAN", "program": "dft", "energy_above_hull_meV_per_atom": 51, "magnetic_order": "ferromagnetic"}, "notes_on_the_results": {"notes": ["Spin–orbit coupling is added to the collinear state by second variation. In r²SCAN the spin moments within atomic spheres are Co1 1.85, Co2 −0.08, Pt −0.18, S1 −0.03 μB.", "The crystal and its order are cubic, so to second order in the coupling no direction is favoured. The fourth-order constant that is left isn't calculated. In a metal it is usually some hundredths of a MJ/m³, but can be much more where an atom has a large orbital moment."]}, "run_times": {"this_property": ["r²SCAN single point with force-theorem magnetic anisotropy (14 atoms, 6×6×6 k-mesh, spin-polarised): 94 s on 4 vCPUs (AMD EPYC)."]}}